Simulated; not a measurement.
{"property": "nucleation of a metal on a surface: a small cluster, flat against heaped", "metal": "Ta", "atoms": 2, "substrate": "bare cubic TaN(100), distorted", "series": ["Ta clusters on bare cubic TaN(100), distorted, by the number of atoms", "Clusters of 2 atoms on bare cubic TaN(100), distorted, by the metal", "Clusters of 2 Ta atoms, by the substrate"], "slab": "The slab was cut from the bulk crystal, with 3 atomic layers. The lowest is held at the bulk's places. Its cell has 96 atoms. Real cubic TaN has vacancies. This perfect, thin slab distorts, which in r²SCAN+rVV10 lifts one top N in four and lowers the energy by about 0.17 eV for each top Ta. That pattern is this cell's, not a measured one, and another functional or an adsorbate can change it. ", "method": "Plane-wave PAW DFT, with a dipole correction, a 3×3 k-mesh and 0.15 eV of Gaussian smearing, from which the energies are extrapolated to none. PBEsol (cutoff 510 eV) chose the structures. r²SCAN+rVV10 (510 eV) and RPBE (510 eV) relaxed those again wherever they give a value, with no wider search. All are on r²SCAN+rVV10's lattice. In the DFT code each final energy had a search for lower electronic states with collinear spins, which doesn't try every magnetic order. There is no spin–orbit, zero-point or thermal term, and no vibrations were calculated. The free atom is in each method's lowest state, which needn't be the real atom's.", "search": "The learned potentials PET-MAD-S v1.6.0 and PET-OMat-S v1.0.0 (with D3) and a third one relaxed 350 random, grown and altered starts, and any that split or came within 4.3 Å of its periodic image was dropped. PBEsol at 450 eV on a 2×2 k-mesh shifted off Γ began to relax 12 of their low structures, and went on with 5, of which 3 had the full settings. A potential also chose some of the relaxations' steps, but every structure here ends on DFT's own forces (at most 0.06 eV/Å, or 0.08 in the other relaxed methods).", "definitions": "A cluster is heaped if an atom sits on top of others, or stands over 1.2 Å above one and clearly further from the slab, so an upright one counts. Any other is called flat, and can be tilted, puckered or even three-dimensional. Either may be a saddle. One under which a bond of the slab has parted counts apart, as reacted. Reactions, alloying and defects weren't searched for. But for their difference, the energies are of the lower of flat and heaped, and a positive binding is a gain.", "known_errors": "This method missed our own marks against measurements. In r²SCAN+rVV10, dimers' binding on metals had a median error of 47% (0.09 eV; always guessing the measured median gives 34%), too strong in 6 of 14, with the right sign in 10 of 11 changes over 0.1 eV. Lone atoms' binding, nearly all on metals, had a median error of 26% (0.53 eV; always guessing the measured median gives 15%), too strong in 21 of 26, with the right sign in 48 of 62 changes over 0.1 eV. Whether the flat cluster of six is the lower gave the observed wetting in 50 of 59 pairs, and wrongly said 'wets' in 9 and 'does not wet' in 0, while guessing that metals alone are wetted gets 50. No nitride, silica or passivated face was among these. A search of twice the effort from another seed, on 25 random pairs of this sort, ended over 0.1 eV lower for 8 of 129 structures and as much higher for 1 (by at most 1.2 eV, or 11% of that one's binding against free atoms). It found 6 forms that the first hadn't, and missed 3. With a denser mesh (and a metal one layer thicker) or a wider sheet, the binding per atom of 12 clusters of four against free atoms moved by at most 0.09 eV (2%). Heaped less flat moved by at most 0.11 eV (10% of its mean size), but for one case whose new search missed the lowest heap, by 2.0 eV.", "doubts": ["Some of these results are doubtful; see the notes after them."], "energies_eV": {"binding per atom, against lone adatoms": {"PBEsol": 1.05, "r²SCAN+rVV10": 0.92, "RPBE": 0.91}, "binding of the last atom, against a lone adatom": {"PBEsol": 2.11, "r²SCAN+rVV10": 1.84, "RPBE": 1.82}, "energy per atom over the bulk metal": {"PBEsol": 2.14, "r²SCAN+rVV10": 2.29, "RPBE": 2.24}, "binding per atom, against free atoms": {"PBEsol": 6.79, "r²SCAN+rVV10": 6.01, "RPBE": 5.23}}, "agreement_on_the_sign": {"binding per atom, against lone adatoms": "all 3 methods agree"}, "forms_not_found": {"heaped": "The potentials' search gave no heaped structure, so DFT tried none."}, "reacted_over_the_lowest_intact_in_PBEsol_eV": -0.7, "structures_in_PBEsol": {"surface_cell_ang": [[12.41, 0.0], [0.0, 12.41]], "flat": {"shape": "a line", "raised_atoms": 0, "distances_between_neighbours_ang": [2.5], "each_atom's_nearest_in_the_slab_ang": ["N 1.98", "N 1.98"], "heights_over_the_clean_slab's_highest_atom_but_H_ang": [1.58, 1.58], "largest_move_of_a_slab_atom_but_H_ang": 0.19, "bader_charge_e": 0.56, "atoms'_Hirshfeld_moments_muB": [0.0, 0.0], "moment_of_the_cell_muB": 0.0, "work_function_eV": 3.42, "binding_within_the_cluster_lifted_off_and_frozen_eV": 4.54, "binding_of_that_frozen_cluster_to_the_slab_eV": 9.04, "distance_to_its_periodic_image_ang": 9.9, "atoms_from_its_middle_ang": ["Ta -0.07 -1.25 0.00", "Ta 0.07 1.25 0.00"], "nearest_slab_atoms_ang": ["N 0.03 1.54 -1.96", "N -0.03 -1.54 -1.96", "Ta -1.76 0.05 -1.86", "Ta 1.76 -0.05 -1.86", "Ta 1.68 -3.07 -1.92", "Ta -1.68 3.07 -1.92", "Ta -1.66 -3.22 -1.93", "Ta 1.66 3.22 -1.93"]}, "reacted": {"shape": "a line", "distances_between_neighbours_ang": [2.69], "each_atom's_nearest_in_the_slab_ang": ["N 1.90", "N 1.88"], "heights_over_the_clean_slab's_highest_atom_but_H_ang": [1.58, 1.59], "slab_bonds_parted": {"N–Ta": 6}, "largest_move_of_a_slab_atom_but_H_ang": 1.76, "bader_charge_e": 0.89, "atoms'_Hirshfeld_moments_muB": [0.0, 0.0], "moment_of_the_cell_muB": 0.0, "work_function_eV": 3.45, "distance_to_its_periodic_image_ang": 9.8, "atoms_from_its_middle_ang": ["Ta -0.25 1.32 -0.01", "Ta 0.25 -1.32 0.01"], "nearest_slab_atoms_ang": ["N -1.59 -1.47 -0.37", "N -0.37 3.17 -0.43", "Ta 1.29 -2.84 -1.92", "Ta 1.37 0.32 -1.91", "Ta -1.94 0.15 -1.75", "Ta 1.11 3.33 -1.81", "Ta -1.84 3.28 -1.84", "Ta -1.81 -2.80 -1.88", "N 2.91 -1.29 -1.85"]}}, "lone_adatom": {"binding_against_the_free_atom_eV": {"PBEsol": 5.74, "r²SCAN+rVV10": 5.09, "RPBE": 4.32}, "in_PBEsol": {"each_atom's_nearest_in_the_slab_ang": ["N 1.94"], "heights_over_the_clean_slab's_highest_atom_but_H_ang": [1.5], "largest_move_of_a_slab_atom_but_H_ang": 0.44, "bader_charge_e": 0.28, "atoms'_Hirshfeld_moments_muB": [0.0], "moment_of_the_cell_muB": 0.0, "work_function_eV": 3.25}}, "free_atom's_unpaired_electrons": {"PBEsol": 3.0, "r²SCAN+rVV10": 3.0, "RPBE": 3.0}, "bulk_metal_cohesive_energy_eV": {"PBEsol": 8.93, "r²SCAN+rVV10": 8.3, "RPBE": 7.48}, "clean_slab_in_PBEsol": {"work_function_eV": 3.39}, "notes_on_the_results": {"doubts": ["With 1 and 2 Ta a reacted structure lies lower in PBEsol, so the intact ones that the energies use are only metastable.", "The clean slab is magnetic in r²SCAN+rVV10, which may be an artefact, and the energies there include whatever of that magnetism the metal quenches."]}, "run_times": ["relaxations with a learned potential, and not DFT, 5 runs (97 to 98 atoms): 1 to 8 s each on one shared H100.", "search for a cluster's structures on the learned potential PET-MAD-S v1.6.0, 2 runs (97 to 98 atoms): 180 to 526 s each on 8 vCPUs (AMD EPYC, Intel Xeon).", "search for a cluster's structures on the learned potential PET-OMat-S v1.0.0, 2 runs (97 to 98 atoms): 306 to 474 s each on 8 vCPUs (AMD EPYC).", "PBEsol points of a first look at a cluster, in the DFT code, 9 runs (97 to 98 atoms): 160 to 180 s each on 8 vCPUs (AMD EPYC, Intel Xeon).", "PBEsol points of a first look at a cluster (first steps chosen on PET-MAD-S v1.6.0, corrected to them), in the DFT code, 6 runs (97 to 98 atoms): 195 to 226 s each on 8 vCPUs (AMD EPYC).", "PBEsol points of a first look at a cluster (first steps chosen on PET-OMat-S v1.0.0, corrected to them), in the DFT code, 9 runs (97 to 98 atoms): 129 to 230 s each on 8 vCPUs (AMD EPYC).", "PBEsol points that relax a cluster (first steps chosen on PET-OMat-S v1.0.0, corrected to them), in the DFT code, 4 runs (97 to 98 atoms): 113 to 193 s each on 8 vCPUs (AMD EPYC).", "PBEsol points that relax a cluster, in the DFT code, 3 runs (97 to 98 atoms): 279 to 462 s each on 8 vCPUs (AMD EPYC).", "PBEsol points that relax a cluster (first steps chosen on PET-MAD-S v1.6.0, corrected to them), in the DFT code (98 atoms): 286 s on 8 vCPUs (AMD EPYC).", "PBEsol points that relax a cluster, with the search for lower states (first steps chosen on PET-OMat-S v1.0.0, corrected to them), in the DFT code, 4 runs (97 to 98 atoms): 653 to 673 s each on 32 vCPUs (AMD EPYC).", "PBEsol points that relax a cluster, with the search for lower states (first steps chosen on PET-MAD-S v1.6.0, corrected to them), in the DFT code (98 atoms): 703 s on 32 vCPUs (AMD EPYC).", "r²SCAN+rVV10 points that relax a cluster, with the search for lower states (first steps chosen on PET-OMat-S v1.0.0, corrected to them), in the DFT code (98 atoms): 2,537 s on 32 vCPUs (AMD EPYC).", "RPBE points that relax a cluster, with the search for lower states (first steps chosen on PET-OMat-S v1.0.0, corrected to them), in the DFT code (98 atoms): 1,443 s on 32 vCPUs (Intel Xeon).", "PBEsol single points of a cluster lifted off its slab, with the search for lower states, in the DFT code (2 atoms): 41 s on 8 vCPUs (AMD EPYC).", "r²SCAN+rVV10 relaxation of a clean slab (96 atoms): 7,899 s on 16 vCPUs (AMD EPYC).", "PBEsol relaxation of a clean slab, 2 runs (96 atoms): 656 to 846 s each on 16 vCPUs (AMD EPYC).", "test of whether clusters break a slab's bonds, on the learned potential PET-MAD-S v1.6.0 (100 atoms): 211 s on 4 vCPUs (AMD EPYC).", "test of whether clusters break a slab's bonds, on the learned potential PET-OMat-S v1.0.0 (100 atoms): 97 s on 4 vCPUs (AMD EPYC).", "drawing of a cluster's random starts, 14 runs (97 to 102 atoms): 2 to 3 s each on 4 vCPUs (AMD EPYC).", "PBEsol points that relax a cluster, with the search for lower states, in the DFT code (97 atoms): 781 s on 32 vCPUs (AMD EPYC).", "r²SCAN+rVV10 points that relax a cluster, with the search for lower states, in the DFT code (97 atoms): 5,966 s on 32 vCPUs (AMD EPYC).", "RPBE relaxation of a clean slab, 2 runs (96 atoms): 694 to 1,090 s each on 16 vCPUs (AMD EPYC).", "RPBE points that relax a cluster, with the search for lower states, in the DFT code (97 atoms): 2,031 s on 32 vCPUs (AMD EPYC).", "PBEsol single point of a clean slab, with the search for lower states, in the DFT code (96 atoms): 674 s on 16 vCPUs (AMD EPYC).", "PBEsol states of a free atom in the DFT code (1 atoms): 22 s on 8 vCPUs (AMD EPYC).", "PBEsol relaxation of a bulk metal in the DFT code (1 atoms): 12 s on 8 vCPUs (AMD EPYC).", "r²SCAN+rVV10 single point of a clean slab, with the search for lower states, in the DFT code (96 atoms): 1,190 s on 32 vCPUs (AMD EPYC).", "r²SCAN+rVV10 states of a free atom in the DFT code (1 atoms): 64 s on 8 vCPUs (AMD EPYC).", "r²SCAN+rVV10 relaxation of a bulk metal in the DFT code (1 atoms): 15 s on 8 vCPUs (AMD EPYC).", "RPBE single point of a clean slab, with the search for lower states, in the DFT code (96 atoms): 895 s on 16 vCPUs (AMD EPYC).", "RPBE states of a free atom in the DFT code (1 atoms): 22 s on 8 vCPUs (AMD EPYC).", "RPBE relaxation of a bulk metal in the DFT code (1 atoms): 14 s on 8 vCPUs (AMD EPYC)."]}